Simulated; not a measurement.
{"property": "how strain changes a point defect's energies", "host": "crystalline InGaZnO4 with Ga and Zn ordered", "formula": "InGaZnO4", "defect": "Os on a site of Ga", "symbol": "Os_Ga", "method": "Plane-wave PAW DFT, in a supercell of 168 sites with one k-point away from Γ, Gaussian smearing of 0.01 eV and no symmetry, at 0 K and without vibrations, dispersion or spin–orbit coupling. Each charge starts from its own lowest site, structure and spin, which a search of many sites, rebonded shapes and random moves had found in r²SCAN and HSE06, without strain. HSE06 relaxed the atoms to 0.005 eV/Å without strain, and to 0.01 at each strain of the series. DD-r²SCAN and r²SCAN each moved the atoms again, without strain. Each method has its own lattice and elastic constants, and its cutoff's middle is 510 eV in HSE06, 570 eV in DD-r²SCAN and 570 eV in r²SCAN. DD-r²SCAN is a dielectric-dependent global hybrid on r²SCAN, whose 24.7% of exact exchange is the inverse of r²SCAN's optical permittivity. Each relaxed cell was searched for lower electronic states, with an open shell's net spin held. A strained one starts from the unstrained structure and magnetic order, so another form may come lower under strain. Dipoles come from the stress less the perfect supercell's, averaged over the defect's own symmetry. Charged formation energies have Kumagai and Oba's correction, with r²SCAN's static permittivity and its slope in the strain. Their dipoles take the band edge's own slope, in place of the program's estimated offset.", "known_error": "Against measurements, and as a share of their mean size, HSE06 missed the volumes of 12 dopants in Si, Ge, GaAs and diamond by 20% on average, the pressure shifts of 16 levels in Si, Ge, GaAs and InP by 19%, and the traceless dipoles of 6 defects in Si and diamond by 26%, with every clear sign right. Most of those levels' shifts are largely the band's own. No other host was checked, and so no oxide or nitride.", "definitions": "Strain and stress are positive in tension. The conventional cell's a lies along x and its b in the plane of x and y, and tensors are listed as xx, yy, zz, yz, xz and xy. The elastic dipole is minus the formation energy's slope in the strain, with the atoms' chemical potentials fixed. The relaxation volume is that energy's slope in the pressure, where 1 Å³ is 6.24 meV/GPa. It's the crystal's change of volume at a fixed number of sites. An atom's listed neighbours are only its nearest, and may leave out bonds that are over about a tenth longer. A charged defect's values depend on where its electrons go, and have the Fermi level tied to the valence band's top unless they name the conduction band. Where a strain splits either edge, dipoles and slopes take its mean, while the series takes the highest valence state and the lowest conduction one. Under biaxial strain the crystal is a film on the named plane with a free face, and under uniaxial stress a bar along the named direction with free sides, both by linear elasticity. The values hold only for the printed form and its copies under the host's symmetry. Any form on an unlike site or along an unlike bond wasn't strained, though it can lie close in energy and have slopes of the other sign.", "notes": ["At the charge +1: Another spin lay close in the search, so the spin is uncertain.", "By the search it can also take the charge 0, at which it wasn't strained.", "All the methods share a supercell and k-point that needn't have the host's symmetry. Where an unpaired electron has nearly equal orbitals to choose from, that can pick one or turn the dipole."], "host_crystal": {"space_group": "P2/m", "a_b_c_Å": {"HSE06": [5.751, 3.292, 8.862], "DD-r²SCAN": [5.718, 3.272, 8.774], "r²SCAN": [5.758, 3.296, 8.828]}, "β_in_HSE06_degrees": 103.1, "volume_per_atom_Å3": {"HSE06": 11.67, "DD-r²SCAN": 11.42, "r²SCAN": 11.65}, "bulk_modulus_GPa": {"HSE06": 171, "DD-r²SCAN": 189, "r²SCAN": 176}, "elastic_constants_in_HSE06_GPa": {"C11": 278, "C12": 146, "C13": 133, "C15": 8, "C22": 283, "C23": 132, "C25": -10, "C33": 206, "C35": 2, "C44": 73, "C46": -11, "C55": 71, "C66": 66}, "band_gap_eV": {"HSE06": 3.03, "DD-r²SCAN": 4.2, "r²SCAN": 1.79}, "gap_under_pressure_meV_per_GPa": {"HSE06": 23.1, "DD-r²SCAN": 23.0, "r²SCAN": 19.7}, "dipole_to_add_per_unit_charge_for_the_conduction_band_in_HSE06_eV": [6.1, 8.3, 1.0, 0.0, 0.0, 0.0]}, "states": [{"charge": 3, "net_spin_μB": 2, "structure_in_HSE06": {"point_group_within_0.04_Å": "m", "in_words": "One Os has 4 O at 1.76 to 1.90 Å and 1 O at 2.06 Å, and lies on a site of Ga, which in the perfect crystal has 5 neighbours at a mean 1.95 Å. The largest moments, in μB, are 1.22 on Os, 0.16 on O, 0.15 on O and 0.14 on O.", "nearest_atoms_Å": ["Os 0.00 0.00 0.00", "O -1.76 0.01 -0.06", "O 0.87 1.56 -0.13", "O 0.87 -1.56 -0.12", "O 0.04 0.00 1.90", "O -0.07 0.00 -2.06"]}, "Bader_charges_and_volumes_in_HSE06": "Os +2.55 e and 11.6 Å³; the perfect host's Ga +1.99 e and 8.0 Å³; the perfect host's In +1.98 e and 11.6 Å³; the perfect host's O -1.33 e and 13.1 Å³; the perfect host's Zn +1.35 e and 9.8 Å³", "elastic_dipole_eV": {"HSE06": [14.3, 9.1, 22.4, 0.0, 0.3, 0.0], "DD-r²SCAN": [14.7, 9.5, 24.1, 0.0, 0.1, 0.0], "r²SCAN": [14.6, 10.0, 24.2, 0.0, -0.4, 0.0]}, "relaxation_volume_Å3": {"HSE06": 16.2, "DD-r²SCAN": 15.3, "r²SCAN": 16.3}, "relaxation_volume_with_the_Fermi_level_at_the_conduction_band_Å3": {"HSE06": 27.3, "DD-r²SCAN": 26.3, "r²SCAN": 25.8}, "slopes_of_the_formation_energy": {"meV_per_%_of_biaxial_strain": {"(0 0 1)": {"HSE06": 54, "DD-r²SCAN": 55, "r²SCAN": 53}}, "meV_per_%_of_strain_under_uniaxial_stress": {"[1 0 0]": {"HSE06": -14, "DD-r²SCAN": -16, "r²SCAN": -12}}}}, {"charge": 2, "net_spin_μB": 1, "structure_in_HSE06": {"point_group_within_0.04_Å": "m", "in_words": "One Os has 5 O at 1.82 to 2.06 Å, and lies on a site of Ga, which in the perfect crystal has 5 neighbours at a mean 1.95 Å. The largest moments, in μB, are 0.68 on Os, 0.10 on O and 0.10 on O.", "nearest_atoms_Å": ["Os 0.00 0.00 0.00", "O 0.81 1.63 -0.08", "O 0.81 -1.63 -0.07", "O -1.82 0.01 -0.23", "O -0.05 0.00 1.98", "O -0.06 0.00 -2.06"]}, "Bader_charges_and_volumes_in_HSE06": "Os +2.27 e and 12.6 Å³", "elastic_dipole_eV": {"HSE06": [8.3, 6.3, 14.2, 0.0, 0.2, 0.0], "DD-r²SCAN": [8.6, 6.7, 15.9, 0.0, 0.1, 0.0], "r²SCAN": [8.9, 7.3, 15.8, 0.0, -0.2, 0.0]}, "relaxation_volume_Å3": {"HSE06": 10.2, "DD-r²SCAN": 9.9, "r²SCAN": 10.7}, "relaxation_volume_with_the_Fermi_level_at_the_conduction_band_Å3": {"HSE06": 17.6, "DD-r²SCAN": 17.3, "r²SCAN": 17.0}, "slopes_of_the_formation_energy": {"meV_per_%_of_biaxial_strain": {"(0 0 1)": {"HSE06": 37, "DD-r²SCAN": 42, "r²SCAN": 33}}, "meV_per_%_of_strain_under_uniaxial_stress": {"[1 0 0]": {"HSE06": 0, "DD-r²SCAN": 1, "r²SCAN": 1}}}}, {"charge": 1, "net_spin_μB": 0, "structure_in_HSE06": {"point_group_within_0.1_Å": "m", "in_words": "One Os has 5 O at 1.85 to 2.10 Å, and lies on a site of Ga, which in the perfect crystal has 5 neighbours at a mean 1.95 Å.", "nearest_atoms_Å": ["Os 0.00 0.00 0.00", "O -1.83 0.00 -0.28", "O 0.91 1.66 -0.15", "O 0.92 -1.66 -0.14", "O 0.02 0.00 2.05", "O -0.03 0.00 -2.10"]}, "Bader_charges_and_volumes_in_HSE06": "Os +1.93 e and 13.9 Å³", "elastic_dipole_eV": {"HSE06": [5.6, 4.1, 9.0, 0.0, 0.6, 0.0], "DD-r²SCAN": [5.8, 5.5, 10.6, 0.0, 0.6, 0.0], "r²SCAN": [5.8, 5.8, 10.3, 0.0, 0.5, 0.0]}, "relaxation_volume_Å3": {"HSE06": 6.6, "DD-r²SCAN": 6.8, "r²SCAN": 7.2}, "relaxation_volume_with_the_Fermi_level_at_the_conduction_band_Å3": {"HSE06": 10.3, "DD-r²SCAN": 10.5, "r²SCAN": 10.4}, "slopes_of_the_formation_energy": {"meV_per_%_of_biaxial_strain": {"(0 0 1)": {"HSE06": 19, "DD-r²SCAN": 17, "r²SCAN": 11}}, "meV_per_%_of_strain_under_uniaxial_stress": {"[1 0 0]": {"HSE06": -2, "DD-r²SCAN": 5, "r²SCAN": 5}}}}], "levels": [{"transition": "(+3/+2)", "above_the_valence_band_eV": {"HSE06": 1.06, "DD-r²SCAN": 1.47, "r²SCAN": 0.36}, "growth_of_its_distance_from_the_valence_band_meV_per_GPa": {"HSE06": -37, "DD-r²SCAN": -33, "r²SCAN": -35}, "growth_of_its_distance_from_the_conduction_band_meV_per_GPa": {"HSE06": 60, "DD-r²SCAN": 56, "r²SCAN": 55}}, {"transition": "(+2/+1)", "above_the_valence_band_eV": {"HSE06": 1.98, "DD-r²SCAN": 2.41, "r²SCAN": 1.22}, "growth_of_its_distance_from_the_valence_band_meV_per_GPa": {"HSE06": -23, "DD-r²SCAN": -19, "r²SCAN": -22}, "growth_of_its_distance_from_the_conduction_band_meV_per_GPa": {"HSE06": 46, "DD-r²SCAN": 42, "r²SCAN": 41}}], "agreement_of_the_methods": "Each of the defect's volumes and slopes has 3 methods. Of the 14 that aren't close to zero, they agree on every sign, and their range is a median 9% of the largest size. They agree on the order of the charges' volumes.", "series_in_HSE06": {"hydrostatic_pressure": {"volume_change_%": [-1.5, 0.0, 1.5], "pressure_GPa": [2.68, 0.0, -2.45], "band_gap_eV": [3.092, 3.032, 2.974], "charge_+3": {"change_in_formation_energy_meV": [255, 0, -251], "the_same_at_the_conduction_band_meV": [434, 0, -427], "mean_distance_from_Os_to_its_4_nearest_O_Å": [1.808, 1.811, 1.813]}, "charge_+2": {"change_in_formation_energy_meV": [165, 0, -158], "the_same_at_the_conduction_band_meV": [284, 0, -275], "mean_distance_from_Os_to_its_4_nearest_O_Å": [1.86, 1.864, 1.869]}, "charge_+1": {"change_in_formation_energy_meV": [109, 0, -101], "the_same_at_the_conduction_band_meV": [168, 0, -160], "mean_distance_from_Os_to_its_4_nearest_O_Å": [1.921, 1.926, 1.932]}, "(+3/+2)_above_the_valence_band_eV": [0.974, 1.064, 1.157], "(+2/+1)_above_the_valence_band_eV": [1.922, 1.978, 2.035]}, "biaxial_strain_on_(0 0 1)": {"strain_%": [-2.0, -1.0, 0.0, 1.0, 2.0], "stress_GPa": [-5.47, -2.64, 0.0, 2.47, 4.77], "volume_change_per_unit_strain": 0.71, "band_gap_eV": [3.303, 3.166, 3.032, 2.904, 2.783], "rise_of_the_valence_top_beyond_its_mean_slope_meV": [0, 0, 0, -1, -5], "charge_+3": {"change_in_formation_energy_meV": [-96, -43, 0, 30, 40], "the_same_at_the_conduction_band_meV": [716, 358, 0, -356, -708], "mean_distance_from_Os_to_its_4_nearest_O_Å": [1.81, 1.81, 1.811, 1.811, 1.811]}, "charge_+2": {"change_in_formation_energy_meV": [-71, -33, 0, 26, 41], "the_same_at_the_conduction_band_meV": [470, 234, 0, -231, -458], "mean_distance_from_Os_to_its_4_nearest_O_Å": [1.863, 1.864, 1.864, 1.865, 1.865]}, "charge_+1": {"change_in_formation_energy_meV": [-33, -17, 0, 18, 34], "the_same_at_the_conduction_band_meV": [238, 117, 0, -111, -216], "mean_distance_from_Os_to_its_4_nearest_O_Å": [1.925, 1.926, 1.926, 1.927, 1.928]}, "(+3/+2)_above_the_valence_band_eV": [1.089, 1.074, 1.064, 1.06, 1.065], "(+2/+1)_above_the_valence_band_eV": [2.016, 1.994, 1.978, 1.97, 1.971]}, "uniaxial_stress_along_[1 0 0]": {"strain_%": [-1.0, 0.0, 1.0], "stress_GPa": [-1.73, 0.0, 1.7], "volume_change_per_unit_strain": 0.24, "band_gap_eV": [3.063, 3.032, 3.002], "charge_+3": {"change_in_formation_energy_meV": [19, 0, -24], "the_same_at_the_conduction_band_meV": [110, 0, -115], "mean_distance_from_Os_to_its_4_nearest_O_Å": [1.811, 1.811, 1.81]}, "charge_+2": {"change_in_formation_energy_meV": [1, 0, -4], "the_same_at_the_conduction_band_meV": [62, 0, -65], "mean_distance_from_Os_to_its_4_nearest_O_Å": [1.864, 1.864, 1.864]}, "charge_+1": {"change_in_formation_energy_meV": [2, 0, -3], "the_same_at_the_conduction_band_meV": [32, 0, -33], "mean_distance_from_Os_to_its_4_nearest_O_Å": [1.926, 1.926, 1.927]}, "(+3/+2)_above_the_valence_band_eV": [1.046, 1.064, 1.083], "(+2/+1)_above_the_valence_band_eV": [1.979, 1.978, 1.98]}}, "run_times": ["HSE06 relaxation and search for lower states of the perfect supercell, in the DFT code (168 atoms): 39 s on one H100.", "HSE06 relaxation and search for lower states, in the DFT code, 3 runs (168 atoms): 39 to 84 s each on one H200.", "HSE06 relaxations and searches for lower states under strain of the perfect supercell, in the DFT code, 3 runs (168 atoms): 62 to 110 s each on one H200.", "HSE06 relaxations and searches for lower states under strain, in the DFT code, 3 runs (168 atoms): 223 to 580 s each on one H200.", "DD-r²SCAN relaxation and search for lower states of the perfect supercell, in the DFT code (168 atoms): 48 s on one H200.", "DD-r²SCAN relaxation and search for lower states, in the DFT code, 3 runs (168 atoms): 53 to 254 s each on one H200.", "r²SCAN relaxation and search for lower states of the perfect supercell, in the DFT code (168 atoms): 88 s on 16 vCPUs (AMD EPYC).", "r²SCAN relaxation and search for lower states, in the DFT code, 3 runs (168 atoms): 257 to 1,253 s each on 16 vCPUs (AMD EPYC)."]}